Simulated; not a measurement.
{"material": "R-3 Pd₂₀Te₇(01-12) on Fd-3m MgAl₂O₄(110)", "family": "metals on semiconductors and insulators", "design": {"substrate": "MgAl2O4", "film": "Pd20Te7", "fit": 1}, "method": "One abrupt interface between two stoichiometric slabs in vacuum, at 0 K, with the film strained to the substrate. Indices are on the axes of each space group's standard setting. Each crystal was relaxed beforehand in r²SCAN+rVV10 in VASP. The learned potential PET-MAD ranked its faces and endings, and with D3 chose the arrangement, and but for magnetic metals and some other magnets set the film's thinning and inner displacements and each slab's far face, which DFT holds as they are. r²SCAN+rVV10 in our DFT code (PAW, 480 eV, dipole correction) relaxed up to 6 Å on each side of the interface, and the same atoms of each slab alone, for up to three pairs of endings. The values are those of the pair with the highest work of separation less the cost of its two cuts, which is the potential's less what the bare slabs gain in DFT. Band edges are those of the unstrained bulk crystals in HSE06, plus any spin–orbit shift from r²SCAN in VASP, lined up by the atoms' potentials in each slab's middle, and followed to the interface along any field there.", "check_against_measurements": {"summary": "The barriers were compared with published measurements on 249 pairs, whatever face was measured and with a pair's two barriers related by its measured gap, and were 0.45 eV off for electrons and 0.53 for holes (root mean square), with the largest misses on wide gaps. Their differences between two substrates under one metal beat predicting none, though for electrons only narrowly without the gaps of over 5 eV, but those between two metals on one substrate didn't: they were 0.44 eV off against 0.38, though 70% of those measured at 0.2 eV or more had the right sign. The works were compared with those of 62 pairs, mostly from liquid drops on ceramics or glass and then raised by 28% (the median by which the solid metals' calculated surface energies exceed their liquids' measured surface tensions), and were 0.76 J/m² too high on average, most of all on nitrides, SiC and diamond, and their differences were worse than predicting none (1.04 against 0.54 J/m²). The dipole is unchecked. Where two metals' barriers were calculated to differ by 0.65 eV or more, the measured difference was typically a third of that, so a ranking of metals is the calculation's, and may not hold in real contacts. The 25 electron barriers that were calculated at 0.6 eV or less, with 1.5 eV or more for holes, were 0.5 eV too low on average. About a fifth of the library was added after this comparison: most of its magnets, ordered alloys and semimetals, every crystal of over 24 atoms, and those with Pr, Nd or a noble gas. Eleven electron barriers with those metals, seven of them Cr's, were then 0.77 eV off, or 0.43 without Cr on BN, which was 2.2 eV too low. Three more were stopped unfinished.", "properties": {"electron barrier": {"bar": "missed, with an error in a change of substrate of 0.63 eV, against a bar of 0.40 and 1.31 for predicting no change", "least_change_taken_as_resolved": "0.65 eV"}, "hole barrier": {"bar": "missed, with an error in a change of substrate of 0.80 eV, against a bar of 0.40 and 1.71 for predicting no change", "least_change_taken_as_resolved": "0.8 eV"}}, "failed": {"a barrier's change between two metals on one substrate": "an error of 0.44 eV, against a bar of 0.40 and 0.38 for predicting no change", "work of separation": "an error in a change of 1.04 J/m², against a bar of 0.45 and 0.54 for predicting no change"}}, "known_limit": "Against measurements of liquid metals on crystals with a gap, this method's works of separation did worse than predicting no change. They are those of ideal, clean faces, and can be many times the measured ones, above all on diamond, SiC and nitrides. Our DFT code often warns that a k-mesh, which is shifted off Γ, lacks the crystal's symmetry. For 107 bulk crystals with that warning, the HSE06 gaps were within 0.1 eV of VASP's. Its effect on the slabs is untested.", "warnings": ["Only those faces of Pd₂₀Te₇ that have small cells were tried, so it may have one of lower energy.", "Nothing tests how far the two crystals would react in time, or whether this interface could be grown. Other faces, endings or oxygen contents can give very different values."], "caution": "Some of these results are doubtful; see the notes after them.", "substrate": {"formula": "MgAl2O4", "space_group": "Fd-3m", "lattice_lengths_A": [8.062, 8.062, 8.062], "face": "(110)", "cells_in_the_ending": 1, "outer_planes_before_relaxing": "AlO, O at 0.3 Å, Mg₂Al₂O₄ at 1.6 Å, Al₂O₂ at 2.9 Å (the cut goes through a plane of Al₂O₂, and leaves it partly filled, with AlO)", "on_the_relaxed_bare_face": "each element's outermost atom lies at a depth of 0.0 Å for O, 0.3 Å for Al and 1.2 Å for Mg", "hse06_gap_eV": 7.27, "r2scan_rvv10_gap_without_spin_orbit_coupling_eV": 6.22, "spin_orbit_coupling_included": false, "bare_ionisation_energy_eV": 8.0, "bare_electron_affinity_eV": 0.73}, "film": {"formula": "Pd20Te7", "space_group": "R-3", "lattice_lengths_A": [11.879, 11.879, 11.262], "face": "(01-12)", "cells_in_the_ending": 1, "outer_planes_before_relaxing": "Pd, PdTe at 0.6 Å, Pd₃Te at 1.1 Å, Pd₂ at 1.5 Å", "on_the_relaxed_bare_face": "each element's outermost atom lies at a depth of 0.0 Å for Pd and 0.3 Å for Te", "note": "The lattice lengths are the unstrained crystal's, and the bare levels the strained film's.", "bare_work_function_eV": 4.66}, "fit": "1 cell of Pd₂₀Te₇(01-12) on 2 of MgAl₂O₄(110), with [01-1-1] along [001], in 91.9 Å² and 277 atoms; the film is strained by +3.1% and −4.0% in the plane and +1.2% along its normal", "values": {"electron_barrier_eV": 3.71, "hole_barrier_eV": 3.56, "work_of_separation_J_per_m2": 0.97, "shortest_distance_across_A": 2.11, "interface_dipole_eV": 0.23}, "standard_errors": {"work_of_separation_J_per_m2": 0.03, "electron_barrier_eV": 0.2, "hole_barrier_eV": 0.2, "interface_dipole_eV": 0.15, "shortest_distance_across_A": 0.03}, "definitions": {"electron_barrier_eV": "The substrate's conduction edge less the Fermi level.", "hole_barrier_eV": "The Fermi level less the substrate's valence edge.", "work_of_separation_J_per_m2": "The energy to part the interface into two relaxed slabs, with the film still strained.", "shortest_distance_across_A": "The shortest distance between an atom of the substrate and one of the film.", "interface_dipole_eV": "How far joining raises the film's levels against the substrate's, from where a common vacuum level puts them.", "standard_errors": "Rough allowances for tied endings, a field in a slab, charge in r²SCAN's bands or a semimetal's gap on the k-mesh. They aren't statistical, and leave out the method's own error."}, "search": ["the learned potential PET-MAD, with D3's dispersion, relaxed 48 placings of 3 pairs of endings, and has a work of separation of 1.03 J/m² for this one", "MgAl₂O₄ ends, before relaxing and in one cell of its face, in AlO, O at 0.3 Å, Mg₂Al₂O₄ at 1.6 Å, Al₂O₂ at 2.9 Å (the cut goes through a plane of Al₂O₂, and leaves it partly filled, with AlO)", "Pd₂₀Te₇ ends, before relaxing and in one cell of its face, in Pd, PdTe at 0.6 Å, Pd₃Te at 1.1 Å, Pd₂ at 1.5 Å"], "other_endings": ["in the same DFT with Pd₂₀Te₇ ending in PdTe, Pd₃Te at 0.6 Å, Pd₂ at 1.1 Å, Pd₃Te at 1.5 Å, which ranks 0.02 J/m² behind: electron barrier 4.11 eV, hole barrier 3.16 eV, dipole −0.07 eV and work of separation 0.90 J/m², with a bare work function of 4.77 eV for Pd₂₀Te₇ and Pd–O nearest across (its joined cell's furthest atom, of O, moved 1.09 Å)", "in the same DFT with Pd₂₀Te₇ ending in PdTe, Pd₂Te at 0.3 Å, Pd₂ at 0.8 Å, Pd₃Te at 1.2 Å, which ranks 0.12 J/m² behind: electron barrier 4.06 eV, hole barrier 3.21 eV, dipole +0.02 eV and work of separation 0.86 J/m², with a bare work function of 4.81 eV for Pd₂₀Te₇ and Pd–O nearest across (its joined cell's furthest atom, of O, moved 1.04 Å)", "another pair of endings ties with the first, in this ranking or in the potential's alone, so its values could have come first"], "bonding": "shortest distance across 2.11 Å (Pd–O, the film's atom first); contacts within 1.17 times their covalent radii and 0.7 Å of both atoms' shortest: Pd–O 4.4 per nm² at 2.11–2.33 Å, Pd–Al 3.3 per nm² at 2.57–3.01 Å, Pd–Mg 1.1 per nm² at 2.76 Å", "structure": {"cell_A": [[0.0, 8.062, 0.0], [-11.401, 0.0, 0.0], [0.0, 0.0, 50.4]], "symbols": "O Al O Mg Mg Al Al O O O O O O Al Al O O Mg Mg Al Al O O O O O O Al Al O O Mg Mg Al Al O O O O O O Al Al O O Mg Mg Al Al O O O O O O Al Al O O Mg Mg Al Al O O O O O O Al Al O O Mg Mg Al Al O O O O O O Al Al O O Mg Mg Al Al O O O O O Al O O Al O Mg Mg Al Al O O O O O O Al Al O O Mg Mg Al Al O O O O O O Al Al O O Mg Mg Al Al O O O O O O Al Al O O Mg Mg Al Al O O O O O O Al Al O O Mg Mg Al Al O O O O O O Al Al O O Mg Mg Al Al O O O O O O Al Al O O Mg Mg Al Al O O O O O Al O Te Pd Te Pd Pd Pd Pd Te Pd Pd Pd Pd Te Pd Pd Pd Pd Te Pd Pd Pd Pd Te Pd Te Pd Pd Te Pd Te Pd Pd Pd Pd Te Pd Pd Pd Pd Te Pd Pd Pd Pd Te Pd Pd Pd Pd Te Pd Te Pd Pd Te Pd Te Pd Pd Pd Pd Te Pd Pd Pd Pd Te Pd Pd Pd Pd Te Pd Pd Pd Pd Te Pd Te Pd Pd", "substrate_atoms": 196, "positions_from_the_learned_potential_A": [[-2.0, 4.55, 7.65], [-2.69, 3.0, 7.98], [-2.77, 1.2, 7.86], [-2.75, 5.98, 8.85], [-5.92, 4.13, 8.9], [-4.13, 0.89, 9.13], [-1.53, 0.88, 9.27], [-1.49, 2.74, 9.32], [-1.32, 7.2, 9.17], [-4.22, 2.97, 8.91], [-4.3, 7.17, 9.06], [-2.92, 1.15, 10.47], [-5.63, 0.91, 10.19], [-11.34, 6.99, 10.34], [-2.83, 3.04, 10.62], [-2.84, 4.9, 10.6], [-5.7, 5.12, 10.57], [-5.69, 1.99, 11.86], [-2.85, 7.97, 11.96], [-1.41, 5.06, 11.89], [-4.28, 5.05, 11.88], [-4.44, 6.92, 11.88], [-4.14, 3.14, 11.91], [-1.24, 6.94, 11.9], [-1.56, 3.13, 11.96], [-0.0, 5.15, 13.17], [-2.85, 4.93, 13.17], [-2.85, 3.02, 13.32], [-0.0, 7.05, 13.32], [-5.7, 0.9, 13.47], [-2.85, 1.12, 13.47], [-2.85, 6.05, 14.75], [-0.0, 4.03, 14.75], [-4.28, 1.01, 14.75], [-1.43, 1.01, 14.75], [-1.58, 2.91, 14.75], [-1.27, 7.16, 14.75], [-4.12, 2.91, 14.75], [-4.43, 7.16, 14.75], [-2.85, 1.12, 16.02], [-0.0, 0.9, 16.02], [-5.7, 7.05, 16.17], [-2.85, 3.02, 16.17], [-2.85, 4.93, 16.32], [-0.0, 5.15, 16.32], [-0.0, 2.02, 17.6], [-2.85, 0.0, 17.6], [-1.43, 5.04, 17.6], [-4.28, 5.04, 17.6], [-4.43, 6.95, 17.6], [-4.12, 3.13, 17.6], [-1.27, 6.95, 17.6], [-1.58, 3.13, 17.6], [-5.7, 5.15, 18.87], [-2.85, 4.93, 18.87], [-2.85, 3.02, 19.02], [-5.7, 7.05, 19.02], [-0.0, 0.9, 19.17], [-2.85, 1.12, 19.17], [-2.85, 6.05, 20.45], [-5.7, 4.03, 20.45], [-4.28, 1.01, 20.45], [-1.43, 1.01, 20.45], [-1.58, 2.91, 20.45], [-1.27, 7.16, 20.45], [-4.12, 2.91, 20.45], [-4.43, 7.16, 20.45], [-2.85, 1.12, 21.72], [-5.7, 0.9, 21.72], [-5.7, 7.05, 21.87], [-2.85, 3.02, 21.87], [-2.85, 4.93, 22.02], [-5.7, 5.15, 22.02], [-5.71, 2.02, 23.3], [-2.84, 7.95, 23.18], [-1.41, 5.04, 23.3], [-4.29, 5.05, 23.28], [-4.45, 6.93, 23.28], [-4.13, 3.13, 23.23], [-1.24, 6.93, 23.32], [-1.56, 3.14, 23.26], [-5.7, 5.11, 24.6], [-2.86, 4.92, 24.55], [-2.85, 3.03, 24.59], [-5.74, 6.98, 24.8], [-5.76, 0.87, 24.89], [-2.77, 1.11, 24.65], [-2.97, 6.0, 26.2], [-5.57, 4.05, 26.24], [-4.17, 0.89, 25.82], [-1.55, 0.93, 26.0], [-1.62, 2.95, 26.08], [-1.37, 7.17, 26.12], [-4.22, 2.7, 25.87], [-4.39, 7.23, 26.02], [-2.9, 1.15, 27.22], [-3.03, 3.01, 27.27], [-3.85, 4.63, 27.29], [-7.7, 4.55, 7.65], [-8.39, 3.0, 7.98], [-8.47, 1.2, 7.86], [-8.45, 5.98, 8.85], [-0.22, 4.13, 8.9], [-9.83, 0.89, 9.13], [-7.24, 0.88, 9.27], [-7.19, 2.74, 9.32], [-7.02, 7.2, 9.17], [-9.93, 2.97, 8.91], [-10.0, 7.17, 9.06], [-8.62, 1.15, 10.47], [-11.33, 0.91, 10.19], [-5.64, 6.99, 10.34], [-8.53, 3.04, 10.62], [-8.54, 4.9, 10.6], [-11.4, 5.12, 10.57], [-11.39, 1.99, 11.86], [-8.55, 7.97, 11.96], [-7.11, 5.06, 11.89], [-9.98, 5.05, 11.88], [-10.14, 6.92, 11.88], [-9.84, 3.14, 11.91], [-6.94, 6.94, 11.9], [-7.26, 3.13, 11.96], [-5.7, 5.15, 13.17], [-8.55, 4.93, 13.17], [-8.55, 3.02, 13.32], [-5.7, 7.05, 13.32], [0.0, 0.9, 13.47], [-8.55, 1.12, 13.47], [-8.55, 6.05, 14.75], [-5.7, 4.03, 14.75], [-9.98, 1.01, 14.75], [-7.13, 1.01, 14.75], [-7.28, 2.91, 14.75], [-6.97, 7.16, 14.75], [-9.82, 2.91, 14.75], [-10.13, 7.16, 14.75], [-8.55, 1.12, 16.02], [-5.7, 0.9, 16.02], [0.0, 7.05, 16.17], [-8.55, 3.02, 16.17], [-8.55, 4.93, 16.32], [-5.7, 5.15, 16.32], [-5.7, 2.02, 17.6], [-8.55, 0.0, 17.6], [-7.13, 5.04, 17.6], [-9.98, 5.04, 17.6], [-10.13, 6.95, 17.6], [-9.82, 3.13, 17.6], [-6.97, 6.95, 17.6], [-7.28, 3.13, 17.6], [0.0, 5.15, 18.87], [-8.55, 4.93, 18.87], [-8.55, 3.02, 19.02], [0.0, 7.05, 19.02], [-5.7, 0.9, 19.17], [-8.55, 1.12, 19.17], [-8.55, 6.05, 20.45], [0.0, 4.03, 20.45], [-9.98, 1.01, 20.45], [-7.13, 1.01, 20.45], [-7.28, 2.91, 20.45], [-6.97, 7.16, 20.45], [-9.82, 2.91, 20.45], [-10.13, 7.16, 20.45], [-8.55, 1.12, 21.72], [0.0, 0.9, 21.72], [0.0, 7.05, 21.87], [-8.55, 3.02, 21.87], [-8.55, 4.93, 22.02], [0.0, 5.15, 22.02], [-11.4, 2.0, 23.33], [-8.55, 7.99, 23.24], [-7.12, 5.04, 23.31], [-9.98, 5.05, 23.31], [-10.15, 6.94, 23.31], [-9.83, 3.14, 23.29], [-6.97, 6.92, 23.29], [-7.28, 3.15, 23.28], [-11.4, 5.11, 24.63], [-8.55, 4.93, 24.61], [-8.54, 3.07, 24.67], [-11.39, 6.98, 24.84], [-0.01, 0.96, 25.03], [-8.55, 1.16, 24.73], [-8.58, 6.01, 26.33], [-0.0, 4.05, 26.28], [-9.85, 0.93, 26.01], [-7.24, 0.91, 25.98], [-7.18, 2.86, 26.14], [-7.04, 7.17, 26.11], [-9.82, 2.88, 26.12], [-10.06, 7.21, 26.08], [-8.53, 1.1, 27.3], [-8.47, 2.93, 27.44], [-8.55, 4.65, 27.81], [-1.78, 7.38, 42.75], [-2.88, 5.0, 42.16], [-8.98, 0.82, 42.48], [-2.54, 1.84, 41.98], [-8.1, 6.27, 42.17], [-6.51, 0.42, 41.79], [-10.95, 5.99, 41.81], [-5.02, 2.51, 41.88], [-9.74, 3.28, 41.58], [-5.56, 5.06, 41.4], [-0.01, 0.79, 41.36], [-3.98, 7.57, 41.21], [-0.85, 3.67, 41.03], [-9.19, 7.6, 40.07], [-1.64, 6.23, 40.03], [-7.91, 2.02, 39.96], [-3.56, 3.57, 39.86], [-7.99, 4.66, 40.21], [-2.22, 0.92, 39.44], [-6.53, 6.91, 39.6], [-5.22, 1.39, 39.32], [-10.38, 5.15, 39.12], [-4.1, 6.07, 39.08], [-10.65, 2.31, 39.07], [-11.35, 7.75, 38.69], [-6.02, 4.16, 38.5], [-1.47, 4.11, 38.12], [-7.52, 0.56, 37.8], [-8.3, 6.04, 37.47], [-3.35, 2.16, 37.45], [-8.34, 3.14, 37.41], [-2.23, 6.95, 37.38], [-0.89, 1.41, 36.94], [-5.36, 7.17, 37.0], [-10.79, 3.62, 36.62], [-3.98, 4.68, 36.65], [-10.95, 6.38, 36.52], [-5.78, 2.07, 36.45], [-9.64, 0.93, 36.19], [-6.59, 4.76, 35.78], [-3.53, 0.54, 35.37], [-7.4, 7.45, 35.11], [-2.23, 3.15, 35.04], [-9.21, 4.86, 34.91], [-2.39, 5.92, 34.94], [-7.82, 2.36, 34.56], [-0.89, 0.05, 34.62], [-10.95, 2.58, 34.19], [-4.84, 6.4, 34.16], [-9.83, 7.37, 34.11], [-4.88, 3.5, 34.09], [-5.64, 0.92, 33.77], [-0.21, 5.46, 33.41], [-7.19, 5.38, 33.07], [-1.83, 1.8, 32.81], [-2.67, 7.31, 32.59], [-9.05, 3.48, 32.5], [-2.68, 4.4, 32.45], [-7.95, 0.12, 32.44], [-6.7, 2.56, 31.87], [-10.85, 0.6, 32.08], [-5.21, 4.74, 31.49], [-9.45, 5.91, 31.48], [-5.37, 7.53, 31.53], [-0.06, 3.31, 31.46], [-3.96, 2.19, 31.22], [-0.75, 5.88, 30.67], [-9.07, 2.08, 30.18], [-1.69, 0.49, 30.28], [-7.39, 4.5, 29.79], [-3.33, 6.11, 30.11], [-7.91, 7.58, 29.94], [-2.07, 3.55, 29.55], [-6.44, 1.76, 29.3], [-4.74, 3.99, 29.1], [-10.47, 7.66, 29.49], [-4.19, 0.42, 29.34], [-10.37, 4.56, 29.11], [-0.02, 2.03, 28.89], [-5.93, 6.74, 28.48], [-1.04, 6.24, 28.15]], "relaxed_positions_A": [[-2.0, 4.55, 7.65], [-2.69, 3.0, 7.98], [-2.77, 1.2, 7.86], [-2.75, 5.98, 8.85], [-5.92, 4.13, 8.9], [-4.13, 0.89, 9.13], [-1.53, 0.88, 9.27], [-1.49, 2.74, 9.32], [-1.32, 7.2, 9.17], [-4.22, 2.97, 8.91], [-4.3, 7.17, 9.06], [-2.92, 1.15, 10.47], [-5.63, 0.91, 10.19], [-11.34, 6.99, 10.34], [-2.83, 3.04, 10.62], [-2.84, 4.9, 10.6], [-5.7, 5.12, 10.57], [-5.69, 1.99, 11.86], [-2.85, 7.97, 11.96], [-1.41, 5.06, 11.89], [-4.28, 5.05, 11.88], [-4.44, 6.92, 11.88], [-4.14, 3.14, 11.91], [-1.24, 6.94, 11.9], [-1.56, 3.13, 11.96], [0.0, 5.15, 13.17], [-2.85, 4.93, 13.17], [-2.85, 3.02, 13.32], [0.0, 7.05, 13.32], [-5.7, 0.9, 13.47], [-2.85, 1.12, 13.47], [-2.85, 6.05, 14.75], [0.0, 4.03, 14.75], [-4.28, 1.01, 14.75], [-1.43, 1.01, 14.75], [-1.58, 2.91, 14.75], [-1.27, 7.16, 14.75], [-4.12, 2.91, 14.75], [-4.43, 7.16, 14.75], [-2.85, 1.12, 16.02], [0.0, 0.9, 16.02], [-5.7, 7.05, 16.17], [-2.85, 3.02, 16.17], [-2.85, 4.93, 16.32], [0.0, 5.15, 16.32], [0.0, 2.02, 17.6], [-2.85, 0.0, 17.6], [-1.43, 5.04, 17.6], [-4.28, 5.04, 17.6], [-4.43, 6.95, 17.6], [-4.12, 3.13, 17.6], [-1.27, 6.95, 17.6], [-1.58, 3.13, 17.6], [-5.7, 5.15, 18.87], [-2.85, 4.93, 18.87], [-2.85, 3.02, 19.02], [-5.7, 7.05, 19.02], [0.0, 0.9, 19.17], [-2.85, 1.12, 19.17], [-2.85, 6.05, 20.45], [-5.7, 4.03, 20.45], [-4.28, 1.01, 20.45], [-1.43, 1.01, 20.45], [-1.58, 2.91, 20.45], [-1.27, 7.16, 20.45], [-4.12, 2.91, 20.45], [-4.43, 7.16, 20.45], [-2.85, 1.12, 21.72], [-5.7, 0.9, 21.72], [-5.7, 7.05, 21.87], [-2.85, 3.02, 21.87], [-2.85, 4.93, 22.02], [-5.7, 5.15, 22.02], [-5.71, 2.02, 23.3], [-2.84, 7.95, 23.19], [-1.42, 5.04, 23.31], [-4.28, 5.05, 23.29], [-4.45, 6.93, 23.28], [-4.13, 3.13, 23.23], [-1.24, 6.93, 23.33], [-1.56, 3.14, 23.26], [-5.7, 5.11, 24.6], [-2.86, 4.92, 24.56], [-2.85, 3.03, 24.6], [-5.74, 6.98, 24.81], [-5.76, 0.88, 24.9], [-2.77, 1.11, 24.66], [-2.97, 6.0, 26.22], [-5.57, 4.06, 26.25], [-4.17, 0.89, 25.84], [-1.55, 0.92, 26.01], [-1.63, 2.96, 26.09], [-1.36, 7.16, 26.14], [-4.23, 2.71, 25.87], [-4.38, 7.23, 26.01], [-2.9, 1.15, 27.23], [-3.03, 3.0, 27.27], [-3.84, 4.62, 27.32], [-7.7, 4.55, 7.65], [-8.39, 3.0, 7.98], [-8.47, 1.2, 7.86], [-8.45, 5.98, 8.85], [-0.22, 4.13, 8.9], [-9.83, 0.89, 9.13], [-7.24, 0.88, 9.27], [-7.19, 2.74, 9.32], [-7.02, 7.2, 9.17], [-9.93, 2.97, 8.91], [-10.0, 7.17, 9.06], [-8.62, 1.15, 10.47], [-11.33, 0.91, 10.19], [-5.64, 6.99, 10.34], [-8.53, 3.04, 10.62], [-8.54, 4.9, 10.6], [-11.4, 5.12, 10.57], [-11.39, 1.99, 11.86], [-8.55, 7.97, 11.96], [-7.11, 5.06, 11.89], [-9.98, 5.05, 11.88], [-10.14, 6.92, 11.88], [-9.84, 3.14, 11.91], [-6.94, 6.94, 11.9], [-7.26, 3.13, 11.96], [-5.7, 5.15, 13.17], [-8.55, 4.93, 13.17], [-8.55, 3.02, 13.32], [-5.7, 7.05, 13.32], [0.0, 0.9, 13.47], [-8.55, 1.12, 13.47], [-8.55, 6.05, 14.75], [-5.7, 4.03, 14.75], [-9.98, 1.01, 14.75], [-7.13, 1.01, 14.75], [-7.28, 2.91, 14.75], [-6.97, 7.16, 14.75], [-9.82, 2.91, 14.75], [-10.13, 7.16, 14.75], [-8.55, 1.12, 16.02], [-5.7, 0.9, 16.02], [0.0, 7.05, 16.17], [-8.55, 3.02, 16.17], [-8.55, 4.93, 16.32], [-5.7, 5.15, 16.32], [-5.7, 2.02, 17.6], [-8.55, 0.0, 17.6], [-7.13, 5.04, 17.6], [-9.98, 5.04, 17.6], [-10.13, 6.95, 17.6], [-9.82, 3.13, 17.6], [-6.97, 6.95, 17.6], [-7.28, 3.13, 17.6], [0.0, 5.15, 18.87], [-8.55, 4.93, 18.87], [-8.55, 3.02, 19.02], [0.0, 7.05, 19.02], [-5.7, 0.9, 19.17], [-8.55, 1.12, 19.17], [-8.55, 6.05, 20.45], [0.0, 4.03, 20.45], [-9.98, 1.01, 20.45], [-7.13, 1.01, 20.45], [-7.28, 2.91, 20.45], [-6.97, 7.16, 20.45], [-9.82, 2.91, 20.45], [-10.13, 7.16, 20.45], [-8.55, 1.12, 21.72], [0.0, 0.9, 21.72], [0.0, 7.05, 21.87], [-8.55, 3.02, 21.87], [-8.55, 4.93, 22.02], [0.0, 5.15, 22.02], [-11.4, 2.0, 23.33], [-8.55, 8.0, 23.25], [-7.13, 5.04, 23.31], [-9.98, 5.05, 23.32], [-10.15, 6.94, 23.31], [-9.83, 3.14, 23.29], [-6.97, 6.92, 23.3], [-7.28, 3.15, 23.29], [-11.4, 5.11, 24.63], [-8.55, 4.93, 24.62], [-8.54, 3.06, 24.68], [-11.38, 6.98, 24.85], [-0.01, 0.95, 25.04], [-8.55, 1.16, 24.74], [-8.56, 6.01, 26.36], [0.0, 4.05, 26.29], [-9.85, 0.92, 26.03], [-7.23, 0.9, 26.0], [-7.18, 2.87, 26.13], [-7.03, 7.18, 26.12], [-9.82, 2.88, 26.12], [-10.05, 7.21, 26.08], [-8.52, 1.11, 27.32], [-8.47, 2.93, 27.43], [-8.58, 4.65, 27.83], [-1.78, 7.37, 42.76], [-2.88, 4.99, 42.17], [-8.98, 0.81, 42.49], [-2.53, 1.82, 41.98], [-8.09, 6.26, 42.18], [-6.51, 0.41, 41.8], [-10.95, 5.98, 41.82], [-5.01, 2.5, 41.89], [-9.74, 3.26, 41.59], [-5.56, 5.05, 41.41], [-0.01, 0.78, 41.37], [-3.98, 7.56, 41.22], [-0.84, 3.65, 41.04], [-9.19, 7.59, 40.07], [-1.63, 6.21, 40.04], [-7.9, 2.0, 39.97], [-3.55, 3.56, 39.87], [-7.99, 4.65, 40.22], [-2.22, 0.91, 39.45], [-6.53, 6.89, 39.61], [-5.21, 1.37, 39.33], [-10.37, 5.14, 39.13], [-4.1, 6.06, 39.09], [-10.64, 2.29, 39.08], [-11.35, 7.73, 38.7], [-6.02, 4.15, 38.51], [-1.47, 4.09, 38.13], [-7.51, 0.54, 37.81], [-8.3, 6.02, 37.48], [-3.34, 2.15, 37.46], [-8.34, 3.12, 37.41], [-2.23, 6.94, 37.39], [-0.88, 1.4, 36.95], [-5.35, 7.16, 37.0], [-10.79, 3.6, 36.63], [-3.97, 4.66, 36.66], [-10.95, 6.37, 36.53], [-5.78, 2.06, 36.46], [-9.64, 0.91, 36.2], [-6.59, 4.75, 35.79], [-3.52, 0.52, 35.38], [-7.39, 7.44, 35.12], [-2.22, 3.14, 35.05], [-9.21, 4.84, 34.92], [-2.39, 5.9, 34.95], [-7.82, 2.35, 34.57], [-0.88, 0.04, 34.63], [-10.95, 2.57, 34.2], [-4.84, 6.38, 34.17], [-9.83, 7.36, 34.12], [-4.87, 3.48, 34.1], [-5.64, 0.9, 33.79], [-0.21, 5.44, 33.39], [-7.18, 5.41, 33.08], [-1.84, 1.8, 32.84], [-2.72, 7.35, 32.63], [-9.04, 3.5, 32.47], [-2.68, 4.38, 32.46], [-7.97, 0.17, 32.45], [-6.65, 2.58, 31.92], [-10.9, 0.53, 32.1], [-5.19, 4.74, 31.53], [-9.45, 5.97, 31.51], [-5.39, 7.54, 31.51], [-0.06, 3.26, 31.46], [-3.96, 2.16, 31.19], [-0.74, 5.87, 30.68], [-9.09, 1.98, 30.26], [-1.72, 0.53, 30.32], [-7.47, 4.39, 29.86], [-3.3, 6.1, 30.19], [-7.93, 7.57, 29.94], [-2.07, 3.58, 29.59], [-6.39, 1.71, 29.39], [-4.78, 4.02, 29.12], [-10.49, 7.68, 29.51], [-4.18, 0.35, 29.32], [-10.37, 4.53, 29.17], [-0.03, 2.02, 28.92], [-5.92, 6.55, 28.71], [-1.02, 6.25, 28.16]], "largest_force_eV_per_A": 0.052}, "notes_on_the_results": {"warnings": ["MgAl₂O₄'s bare levels, and so the dipole, are those of its partly filled plane, and may be far from a real surface's. So may the line-up, where the crystals hardly bond."]}, "run_times": ["structure search with the learned potential PET-MAD and D3 (277 atoms): 2,062 s on 16 vCPUs (AMD EPYC).", "r²SCAN+rVV10 potentials and edges of a bulk crystal in our DFT code (14 atoms): 4 s on 16 vCPUs (AMD EPYC).", "HSE06 band edges of a bulk crystal in our DFT code (14 atoms): 11 s on 16 vCPUs (Intel Xeon).", "r²SCAN+rVV10 relaxation of a slab in our DFT code, 7 runs (81 to 277 atoms): 120 to 1,145 s each on 16 vCPUs (AMD EPYC, Intel Xeon).", "r²SCAN+rVV10 single point of a slab in our DFT code, 3 runs (277 atoms): 376 to 527 s each on 60 vCPUs (AMD EPYC, Intel Xeon).", "r²SCAN+rVV10 single point of a slab in our DFT code, 4 runs (81 to 196 atoms): 151 to 229 s each on 16 vCPUs (AMD EPYC)."]}